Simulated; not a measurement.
{"formula": "MgPdGa4", "space_group": "Cmcm", "property": "plasma frequency and Fermi velocity", "method": {"name": "r²SCAN", "program": "The DFT code and BoltzTraP2 26.3.1", "known_error": "In our tests on 28 metals, its plasma frequencies missed the measured ones by 13% in the median and were mostly too high, most of all in the magnets Fe and FeSn, at 1.7 and 2.6 times the measured."}, "notes": ["BoltzTraP2 interpolated the bands from 1150 irreducible k-points. The sums over the Fermi surface are at 300 K, without spin–orbit coupling. The plasma frequency is Drude's, unscreened. All electrons are taken to have one mean free path λ, which isn't calculated. Correlations that make electrons heavier are left out."], "structure": {"cell": {"a": 3.958, "b": 14.324, "c": 7.389}, "sites": [["Mg", "4c", 0, 0.3693, 0.25], ["Pd", "4c", 0, 0.7347, 0.25], ["Ga", "4a", 0, 0, 0], ["Ga", "4c", 0, 0.5585, 0.25], ["Ga", "8f", 0, 0.1774, 0.0521]], "relaxed_in": "r²SCAN", "starting_structure": "a guess, made by putting other elements into a known structure and scaling its cell"}, "values": {"plasma_frequency_eV": 5.61, "rms_fermi_velocity_1e5_m_per_s": 8.43, "resistivity_times_mean_free_path_1e-16_ohm_m2": 14.1, "lowest_plasma_frequency_eV": 4.73, "highest_plasma_frequency_eV": 6.44, "resistivity_times_mean_free_path_along_best_axis_1e-16_ohm_m2": 11.5, "resistivity_times_mean_free_path_along_worst_axis_1e-16_ohm_m2": 18.4}, "ground_state": {"method": "r²SCAN", "program": "dft", "energy_above_hull_meV_per_atom": 37, "magnetic_order": "none"}, "notes_on_the_results": {"notes": ["The plasma frequency is 6.44 eV along a, 5.53 along c and 4.73 along b, with a root mean square of 5.61. On their own k-mesh, these sums have 0.30 states per eV and atom at the Fermi level.", "The resistivity times λ is 11.5 × 10⁻¹⁶ Ω m² along a, 13.9 along c and 18.4 along b, with a harmonic mean of 14.1."]}, "run_times": {"this_property": ["r²SCAN single point with band energies, 7 runs (12 atoms, 240 k-points): from 11 s (bands at 192 k-points) to 28 s (bands at 320 k-points) on 16 vCPUs, summing to 2.0 min.", "BoltzTraP2, band interpolation and Boltzmann transport, 4 runs (12 atoms): from 11 s (7 bands, 81 irreducible k-points) to 19 s (8 bands, 1,150 irreducible k-points) on 4 vCPUs (AMD EPYC), summing to 54 s.", "Together these used 36 vCPU-minutes."]}}